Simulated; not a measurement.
{"material": "P3₁21 Te(10-10) on Pnnm RuSb₂(010)", "family": "junctions of semiconductors and insulators", "design": {"substrate": "RuSb2", "film": "Te", "fit": 1}, "method": "One abrupt interface between two stoichiometric slabs in vacuum, at 0 K, with the film strained to the substrate. Indices are on the axes of each space group's standard setting. Each crystal was relaxed beforehand in r²SCAN+rVV10 in VASP. The learned potential PET-MAD ranked its faces and endings, and with D3 chose the arrangement, and but for magnetic metals and some other magnets set the film's thinning and inner displacements and each slab's far face, which DFT holds as they are. r²SCAN+rVV10 in our DFT code (PAW, 480 eV, dipole correction) relaxed up to 6 Å on each side of the interface, and the same atoms of each slab alone, for up to three pairs of endings. The values are those of the pair with the highest work of separation less the cost of its two cuts, which is the potential's less what the bare slabs gain in DFT. Band edges are those of the unstrained bulk crystals in HSE06, plus any spin–orbit shift from r²SCAN in VASP, lined up by the atoms' potentials in each slab's middle, and followed to the interface along any field there.", "check_against_measurements": {"summary": "The valence offsets were compared with published measurements on 103 pairs, whatever face was measured, and the conduction offsets on 40, many of them derived from measured gaps. They were 0.91 and 0.93 eV off (root mean square). Half of the valence offsets were within 0.38 eV, but 19 missed by over 1 eV, and the worst by 3.9 eV. Sorted afterwards, those with a face that is said to be made neutral by a partly filled plane, or with a warning of a field, did no better than predicting no change, and those with a gap of over 6 eV were about 1.2 eV off. The work and the dipole are unchecked. About a fifth of the library was added after this comparison: most of its magnets, ordered alloys and semimetals, every crystal of over 24 atoms, and those with Pr, Nd or a noble gas.", "properties": {"valence offset": {"bar": "missed, with a mean error in a change of 0.92 eV, against a bar of 0.35 and 1.76 for predicting no change", "least_change_taken_as_resolved": "0.95 eV"}, "conduction offset": {"bar": "missed, with a mean error in a change of 0.70 eV, against a bar of 0.35 and 1.42 for predicting no change", "least_change_taken_as_resolved": "0.95 eV"}}}, "warnings": ["Nothing tests how far the two crystals would react in time, or whether this interface could be grown. Other faces, endings or oxygen contents can give very different values."], "substrate": {"formula": "RuSb2", "space_group": "Pnnm", "lattice_lengths_A": [5.96, 6.696, 3.201], "face": "(010)", "cells_in_the_ending": 1, "outer_planes_before_relaxing": "Sb, Ru at 0.9 Å, Sb at 1.9 Å", "on_the_relaxed_bare_face": "each element's outermost atom lies at a depth of 0.0 Å for Sb and 1.2 Å for Ru", "hse06_gap_eV": 0.52, "r2scan_rvv10_gap_without_spin_orbit_coupling_eV": 0.17, "spin_orbit_coupling_included": true, "bare_ionisation_energy_eV": 5.35, "bare_electron_affinity_eV": 4.83}, "film": {"formula": "Te", "space_group": "P3_121", "lattice_lengths_A": [4.467, 4.467, 5.95], "face": "(10-10)", "cells_in_the_ending": 1, "outer_planes_before_relaxing": "Te, Te at 1.0 Å, Te at 2.1 Å", "note": "The lattice lengths are the unstrained crystal's, and the bare levels the strained film's.", "hse06_gap_eV": 0.41, "r2scan_rvv10_gap_without_spin_orbit_coupling_eV": 0.34, "spin_orbit_coupling_included": true, "bare_ionisation_energy_eV": 4.67, "bare_electron_affinity_eV": 4.25}, "fit": "3 cells of Te(10-10) on 4 of RuSb₂(010), with [0001] along [100], in 76.3 Å² and 138 atoms; the film is strained by +0.2% and −4.4% in the plane and +2.5% along its normal", "values": {"valence_offset_eV": 0.33, "conduction_offset_eV": 0.22, "work_of_separation_J_per_m2": 0.82, "shortest_distance_across_A": 2.6, "interface_dipole_eV": -0.35, "alignment": "staggered (type II), with the lower conduction edge in RuSb₂ and the higher valence edge in Te"}, "standard_errors": {}, "definitions": {"valence_offset_eV": "The film's valence edge less the substrate's.", "conduction_offset_eV": "The film's conduction edge less the substrate's.", "work_of_separation_J_per_m2": "The energy to part the interface into two relaxed slabs, with the film still strained.", "shortest_distance_across_A": "The shortest distance between an atom of the substrate and one of the film.", "interface_dipole_eV": "How far joining raises the film's levels against the substrate's, from where a common vacuum level puts them."}, "search": ["the learned potential PET-MAD, with D3's dispersion, relaxed 32 placings, and has a work of separation of 1.00 J/m² for this one", "RuSb₂ ends, before relaxing and in one cell of its face, in Sb, Ru at 0.9 Å, Sb at 1.9 Å", "Te ends, before relaxing and in one cell of its face, in Te, Te at 1.0 Å, Te at 2.1 Å", "Te is chiral, and the search may have laid it in either hand"], "other_endings": [], "bonding": "shortest distance across 2.60 Å (Te–Ru, the film's atom first); contacts within 1.17 times their covalent radii and 0.7 Å of both atoms' shortest: Te–Ru 5.2 per nm² at 2.60–2.79 Å, Te–Sb 3.9 per nm² at 2.90–3.20 Å", "structure": {"cell_A": [[0.0, 5.96, 0.0], [-12.805, 0.0, 0.0], [0.0, 0.0, 60.48]], "symbols": "Sb Ru Sb Sb Ru Sb Sb Ru Sb Sb Ru Sb Sb Ru Sb Sb Ru Sb Sb Ru Sb Sb Ru Sb Sb Ru Sb Sb Ru Sb Sb Ru Sb Sb Ru Sb Sb Ru Sb Sb Ru Sb Sb Ru Sb Sb Ru Sb Sb Ru Sb Sb Ru Sb Sb Ru Sb Sb Ru Sb Sb Ru Sb Sb Ru Sb Sb Ru Sb Sb Ru Sb Sb Ru Sb Sb Ru Sb Sb Ru Sb Sb Ru Sb Te Te Te Te Te Te Te Te Te Te Te Te Te Te Te Te Te Te Te Te Te Te Te Te Te Te Te Te Te Te Te Te Te Te Te Te Te Te Te Te Te Te Te Te Te Te Te Te Te Te Te Te Te Te", "substrate_atoms": 84, "positions_from_the_learned_potential_A": [[-8.0, 4.1, 7.4], [-9.6, 5.88, 8.54], [-8.0, 1.88, 9.32], [-9.61, 4.86, 10.84], [-8.01, 2.97, 11.76], [-9.6, 1.08, 12.71], [-8.0, 4.06, 14.16], [-9.6, 0.0, 15.11], [-8.0, 1.9, 16.06], [-9.6, 4.87, 17.51], [-8.0, 2.98, 18.46], [-9.6, 1.08, 19.41], [-8.0, 4.06, 20.86], [-9.6, 0.0, 21.81], [-8.0, 1.9, 22.75], [-9.6, 4.87, 24.21], [-8.01, 3.0, 25.23], [-9.63, 1.07, 26.14], [-8.0, 4.21, 27.67], [-9.89, 5.95, 28.62], [-8.01, 1.69, 29.21], [-4.8, 4.1, 7.4], [-6.4, 5.88, 8.54], [-4.8, 1.88, 9.32], [-6.4, 4.86, 10.84], [-4.8, 2.97, 11.76], [-6.4, 1.08, 12.71], [-4.8, 4.06, 14.16], [-6.4, 0.0, 15.11], [-4.8, 1.9, 16.06], [-6.4, 4.87, 17.51], [-4.8, 2.98, 18.46], [-6.4, 1.08, 19.41], [-4.8, 4.06, 20.86], [-6.4, 0.0, 21.81], [-4.8, 1.9, 22.75], [-6.4, 4.87, 24.21], [-4.8, 2.99, 25.16], [-6.38, 1.08, 26.14], [-4.7, 4.14, 27.51], [-6.1, 0.01, 28.62], [-4.63, 1.94, 29.34], [-1.6, 4.1, 7.4], [-3.2, 5.88, 8.54], [-1.6, 1.88, 9.32], [-3.2, 4.86, 10.84], [-1.6, 2.97, 11.76], [-3.2, 1.08, 12.71], [-1.6, 4.06, 14.16], [-3.2, 0.0, 15.11], [-1.6, 1.9, 16.06], [-3.2, 4.87, 17.51], [-1.6, 2.98, 18.46], [-3.2, 1.08, 19.41], [-1.6, 4.06, 20.86], [-3.2, 0.0, 21.81], [-1.6, 1.9, 22.75], [-3.2, 4.87, 24.21], [-1.6, 2.98, 25.09], [-3.19, 1.09, 26.05], [-1.6, 4.13, 27.36], [-3.07, 0.07, 28.43], [-1.61, 2.1, 29.27], [-11.21, 4.1, 7.4], [-12.8, 5.88, 8.54], [-11.2, 1.88, 9.32], [-0.0, 4.86, 10.84], [-11.21, 2.97, 11.76], [0.0, 1.08, 12.71], [-11.2, 4.06, 14.16], [0.0, 0.0, 15.11], [-11.2, 1.9, 16.06], [0.0, 4.87, 17.51], [-11.2, 2.98, 18.46], [0.0, 1.08, 19.41], [-11.2, 4.06, 20.86], [0.0, 0.0, 21.81], [-11.2, 1.9, 22.75], [0.0, 4.87, 24.21], [-11.21, 2.98, 25.17], [-0.0, 1.08, 26.07], [-11.31, 4.1, 27.54], [-0.14, 0.06, 28.45], [-11.38, 1.92, 29.44], [-11.83, 0.17, 53.08], [-10.11, 2.19, 52.13], [-11.87, 4.19, 51.03], [-9.76, 0.39, 49.04], [-12.3, 2.42, 48.01], [-9.79, 4.42, 46.98], [-11.91, 0.43, 45.08], [-10.17, 2.42, 44.04], [-11.92, 4.42, 43.01], [-9.78, 0.43, 41.11], [-12.3, 2.42, 40.08], [-9.79, 4.42, 39.05], [-11.91, 0.43, 37.15], [-10.17, 2.42, 36.11], [-11.93, 4.41, 34.99], [-9.7, 0.52, 33.16], [-12.4, 2.74, 32.24], [-10.09, 4.78, 30.95], [-3.3, 0.17, 53.08], [-1.57, 2.19, 52.13], [-3.34, 4.19, 51.03], [-1.22, 0.39, 49.04], [-3.76, 2.42, 48.01], [-1.25, 4.42, 46.98], [-3.37, 0.43, 45.08], [-1.63, 2.42, 44.04], [-3.39, 4.42, 43.01], [-1.24, 0.43, 41.11], [-3.76, 2.42, 40.08], [-1.25, 4.42, 39.05], [-3.37, 0.43, 37.15], [-1.63, 2.42, 36.11], [-3.39, 4.42, 35.05], [-1.29, 0.7, 33.0], [-3.96, 2.67, 32.15], [-1.6, 5.09, 30.56], [-7.56, 0.17, 53.08], [-5.84, 2.19, 52.13], [-7.61, 4.19, 51.03], [-5.49, 0.39, 49.04], [-8.03, 2.42, 48.01], [-5.52, 4.42, 46.98], [-7.64, 0.43, 45.08], [-5.9, 2.42, 44.04], [-7.65, 4.42, 43.01], [-5.51, 0.43, 41.11], [-8.03, 2.42, 40.08], [-5.52, 4.42, 39.05], [-7.64, 0.43, 37.15], [-5.9, 2.42, 36.11], [-7.62, 4.47, 34.99], [-5.56, 0.63, 33.21], [-8.16, 2.57, 32.04], [-6.03, 4.86, 30.99]], "relaxed_positions_A": [[-8.0, 4.1, 7.4], [-9.6, 5.88, 8.54], [-8.0, 1.88, 9.32], [-9.61, 4.86, 10.84], [-8.01, 2.97, 11.76], [-9.6, 1.08, 12.71], [-8.0, 4.06, 14.16], [-9.6, 0.0, 15.11], [-8.0, 1.9, 16.06], [-9.6, 4.87, 17.51], [-8.0, 2.98, 18.46], [-9.6, 1.08, 19.41], [-8.0, 4.06, 20.86], [-9.6, 0.0, 21.81], [-8.0, 1.9, 22.75], [-9.6, 4.87, 24.21], [-7.99, 2.99, 25.23], [-9.64, 1.08, 26.14], [-7.99, 4.24, 27.67], [-9.89, 5.94, 28.58], [-8.02, 1.68, 29.18], [-4.8, 4.1, 7.4], [-6.4, 5.88, 8.54], [-4.8, 1.88, 9.32], [-6.4, 4.86, 10.84], [-4.8, 2.97, 11.76], [-6.4, 1.08, 12.71], [-4.8, 4.06, 14.16], [-6.4, 0.0, 15.11], [-4.8, 1.9, 16.06], [-6.4, 4.87, 17.51], [-4.8, 2.98, 18.46], [-6.4, 1.08, 19.41], [-4.8, 4.06, 20.86], [-6.4, 0.0, 21.81], [-4.8, 1.9, 22.75], [-6.4, 4.87, 24.21], [-4.8, 2.99, 25.18], [-6.37, 1.09, 26.14], [-4.67, 4.17, 27.51], [-6.08, 0.01, 28.63], [-4.6, 1.93, 29.28], [-1.6, 4.1, 7.4], [-3.2, 5.88, 8.54], [-1.6, 1.88, 9.32], [-3.2, 4.86, 10.84], [-1.6, 2.97, 11.76], [-3.2, 1.08, 12.71], [-1.6, 4.06, 14.16], [-3.2, 0.0, 15.11], [-1.6, 1.9, 16.06], [-3.2, 4.87, 17.51], [-1.6, 2.98, 18.46], [-3.2, 1.08, 19.41], [-1.6, 4.06, 20.86], [-3.2, 0.0, 21.81], [-1.6, 1.9, 22.75], [-3.2, 4.87, 24.21], [-1.59, 2.98, 25.09], [-3.16, 1.1, 26.05], [-1.56, 4.12, 27.39], [-3.02, 0.08, 28.42], [-1.54, 2.09, 29.35], [-11.21, 4.1, 7.4], [-12.8, 5.88, 8.54], [-11.2, 1.88, 9.32], [-0.0, 4.86, 10.84], [-11.21, 2.97, 11.76], [0.0, 1.08, 12.71], [-11.2, 4.06, 14.16], [0.0, 0.0, 15.11], [-11.2, 1.9, 16.06], [0.0, 4.87, 17.51], [-11.2, 2.98, 18.46], [0.0, 1.08, 19.41], [-11.2, 4.06, 20.86], [0.0, 0.0, 21.81], [-11.2, 1.9, 22.75], [0.0, 4.87, 24.21], [-11.2, 2.99, 25.15], [0.0, 1.1, 26.09], [-11.28, 4.06, 27.53], [-0.12, 0.07, 28.46], [-11.28, 1.95, 29.48], [-11.96, 0.29, 53.06], [-10.24, 2.32, 52.12], [-12.01, 4.32, 51.01], [-9.89, 0.52, 49.02], [-12.43, 2.55, 47.99], [-9.92, 4.54, 46.96], [-12.04, 0.56, 45.06], [-10.3, 2.55, 44.02], [-12.05, 4.54, 43.0], [-9.91, 0.56, 41.09], [-12.43, 2.55, 40.06], [-9.92, 4.54, 39.03], [-12.04, 0.56, 37.13], [-10.3, 2.55, 36.09], [-12.09, 4.5, 34.94], [-9.89, 0.63, 33.16], [-12.58, 2.8, 32.42], [-10.24, 4.79, 30.92], [-3.43, 0.29, 53.06], [-1.7, 2.32, 52.12], [-3.47, 4.32, 51.01], [-1.35, 0.52, 49.02], [-3.9, 2.55, 47.99], [-1.38, 4.54, 46.96], [-3.5, 0.56, 45.06], [-1.76, 2.55, 44.02], [-3.52, 4.54, 43.0], [-1.37, 0.56, 41.09], [-3.9, 2.55, 40.06], [-1.38, 4.54, 39.03], [-3.5, 0.56, 37.13], [-1.76, 2.55, 36.09], [-3.53, 4.56, 35.07], [-1.5, 0.8, 33.05], [-4.01, 2.65, 32.02], [-1.67, 5.1, 30.58], [-7.69, 0.29, 53.06], [-5.97, 2.32, 52.12], [-7.74, 4.32, 51.01], [-5.62, 0.52, 49.02], [-8.16, 2.55, 47.99], [-5.65, 4.54, 46.96], [-7.77, 0.56, 45.06], [-6.03, 2.55, 44.02], [-7.78, 4.54, 43.0], [-5.64, 0.56, 41.09], [-8.16, 2.55, 40.06], [-5.65, 4.54, 39.03], [-7.77, 0.56, 37.13], [-6.03, 2.55, 36.09], [-7.77, 4.63, 34.99], [-5.73, 0.7, 33.19], [-8.31, 2.63, 31.96], [-6.13, 4.89, 31.0]], "largest_force_eV_per_A": 0.069}, "run_times": ["structure search with the learned potential PET-MAD and D3 (138 atoms): 164 s on 16 vCPUs (AMD EPYC).", "r²SCAN+rVV10 potentials and edges of a bulk crystal in our DFT code, 2 runs (3 to 6 atoms): 4 to 5 s each on 16 vCPUs (AMD EPYC).", "HSE06 band edges of a bulk crystal in our DFT code, 2 runs (3 to 6 atoms): 7 to 38 s each on 16 vCPUs (AMD EPYC, Intel Xeon).", "r²SCAN+rVV10 relaxation of a slab in our DFT code, 3 runs (54 to 138 atoms): 57 to 1,464 s each on 16 vCPUs (AMD EPYC, Intel Xeon).", "r²SCAN+rVV10 single point of a slab in our DFT code, 3 runs (54 to 138 atoms): 28 to 693 s each on 16 vCPUs (AMD EPYC)."]}